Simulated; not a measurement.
{"property": "wetting of a surface by a metal: the energies of its first pseudomorphic layers", "metal": "Hf", "substrate": "Ti(0001)", "series": ["Whole layers on Ti(0001), by the metal", "Whole layers of Hf, by the substrate"], "slab": "The slab was cut from the bulk crystal, and its lowest 2 atoms are held. Its cell has 8 atoms.", "method": "Plane-wave PAW DFT, with a dipole correction, a 16×16 k-mesh and 0.15 eV of Gaussian smearing, from which the energies are extrapolated to none. r²SCAN+rVV10 (cutoff 450 eV) chose the structures. PBEsol (420 eV), rev-vdW-DF2 (420 eV) and RPBE (420 eV) relaxed those again wherever they give a value, with no wider search. Each of these has its own lattice constant, with r²SCAN+rVV10's c/a. In the DFT code each final energy had a search for lower electronic states with collinear spins, which doesn't try every magnetic order. There is no spin–orbit, zero-point or thermal term, and no vibrations were calculated. The free atom is in each method's lowest state, which needn't be the real atom's.", "search": "Each layer has one atom in the face's smallest cell. It was relaxed from each deep hollow of the best stack so far. Each method then relaxed the best again from a shifted start with no symmetry, while the other places may be saddles. The buried layer began as the first, with its atom and the substrate's top one swapped. The face's smallest cell allows nothing with a longer period, such as a slightly denser or looser layer, a dislocation, a ripple, or an alloy or antiferromagnetic order within a layer, any of which could lie lower. The clean face is unreconstructed too, which favours wetting where the real one reconstructs.", "definitions": "A layer's energy is the best stack's with it less the best without it, for each atom, over the unstrained bulk metal. If the first is negative, a whole layer is lower than large islands on this bare surface, so the metal wets it in equilibrium. If it's positive, this pseudomorphic layer alone doesn't wet.", "known_errors": "This method missed our own mark against measurements. In r²SCAN+rVV10 the first layer's sign gave the observed growth in 29 of 35 pairs, and wrongly said 'wets' in 1 and 'does not wet' in 5, while guessing that metals alone are wetted gets 29. Most of the latter misses are cobalt's. Real growth needn't be in equilibrium, and no nitride or carbide was among those pairs. On twelve of their own faces, metals' layers, which should be zero, were within 0.04 eV of it (about 1% of their cohesive energies). The smallest cell can hold a layer that isn't stable. Growing a stack layer by layer can miss a lower one. ", "doubts": ["Some of these results are doubtful; see the notes after them."], "layers'_energies_over_the_bulk_metal_eV": {"layer 1": {"r²SCAN+rVV10": 0.26, "PBEsol": 0.14, "rev-vdW-DF2": 0.15, "RPBE": 0.18}, "layer 2": {"r²SCAN+rVV10": 0.26, "PBEsol": 0.26, "rev-vdW-DF2": 0.26, "RPBE": 0.26}, "layer 3": {"r²SCAN+rVV10": 0.22, "PBEsol": 0.19, "rev-vdW-DF2": 0.2, "RPBE": 0.21}}, "agreement_on_the_sign": {"layer 1": "all 4 methods agree", "layer 2": "all 4 methods agree", "layer 3": "all 4 methods agree"}, "first_layer's_change_of_the_surface_energy_J_per_m2": {"r²SCAN+rVV10": 0.56, "PBEsol": 0.3, "rev-vdW-DF2": 0.32, "RPBE": 0.38}, "first_layer's_binding_against_free_atoms_eV": {"r²SCAN+rVV10": 6.43, "PBEsol": 6.92, "rev-vdW-DF2": 6.33, "RPBE": 5.71}, "first_layer_buried_under_the_substrate's_top_layer_over_lying_on_it_eV": {"r²SCAN+rVV10": 0.04, "PBEsol": 0.16, "rev-vdW-DF2": 0.16, "RPBE": 0.1}, "free_atom's_unpaired_electrons": {"r²SCAN+rVV10": 2.0, "PBEsol": 2.0, "rev-vdW-DF2": 2.0, "RPBE": 2.0}, "bulk_metal_cohesive_energy_eV": {"r²SCAN+rVV10": 6.69, "PBEsol": 7.06, "rev-vdW-DF2": 6.48, "RPBE": 5.89}, "in_r²SCAN+rVV10": {"surface_cell_ang": [[2.928, 0.0], [1.464, 2.536]], "bulk_metal": "hcp, with a = 3.186 Å and c = 5.025 Å", "principal_strains_of_the_layers_percent": {"against its own hcp (0001)": [-8.1, -8.1]}, "clean_slab": {"work_function_eV": 4.09}, "with 1 layer": {"neighbours_beneath_from_the_first_layer_up": ["3 Ti at 2.90 Å, and straight above Ti at a depth of 4.71 Å"], "top_layer's_other_places_over_this_one_eV": {"3 Ti at 2.93 Å": 0.06}, "Hirshfeld_moments_from_the_first_layer_up_muB": [-0.05], "top_layer's_d_band_centre_within_-10_to_8_eV_of_the_Fermi_level_eV": 1.61, "work_function_eV": 4.85, "atoms_ang": ["Ti 0.000 0.000 2.000", "Ti 2.928 1.690 4.313", "Ti 0.000 0.001 6.683", "Ti 2.928 1.693 8.987", "Ti 0.000 0.003 11.301", "Ti 2.928 1.694 13.619", "Ti 0.000 0.005 15.918", "Ti 2.928 1.696 18.274", "Hf 4.392 2.542 20.626"]}, "with 2 layers": {"neighbours_beneath_from_the_first_layer_up": ["3 Ti at 3.03 Å, and straight above Ti at a depth of 4.83 Å", "3 Hf at 3.12 Å, and straight above Ti at a depth of 5.15 Å"], "top_layer's_other_places_over_this_one_eV": {"3 Hf at 3.13 Å": 0.04}, "Hirshfeld_moments_from_the_first_layer_up_muB": [0.02, 0.49], "top_layer's_d_band_centre_within_-10_to_8_eV_of_the_Fermi_level_eV": 1.71, "work_function_eV": 4.65, "atoms_ang": ["Ti 0.000 0.000 2.000", "Ti 2.928 1.690 4.313", "Ti 0.000 0.000 6.680", "Ti 2.928 1.690 8.988", "Ti 0.000 0.000 11.298", "Ti 2.928 1.690 13.619", "Ti 0.000 0.000 15.931", "Ti 2.928 1.690 18.237", "Hf 4.392 2.535 20.757", "Hf 7.320 4.225 23.383"]}, "with 3 layers": {"neighbours_beneath_from_the_first_layer_up": ["3 Ti at 3.04 Å, and straight above Ti at a depth of 4.81 Å", "3 Hf at 3.18 Å, and straight above Ti at a depth of 5.23 Å", "3 Hf at 3.10 Å, and straight above Hf at a depth of 5.29 Å"], "top_layer's_other_places_over_this_one_eV": {"2 Hf at 3.13 Å and 1 Hf at 3.14 Å": 0.06}, "Hirshfeld_moments_from_the_first_layer_up_muB": [0.03, 0.02, 0.48], "top_layer's_d_band_centre_within_-10_to_8_eV_of_the_Fermi_level_eV": 1.69, "work_function_eV": 4.66, "atoms_ang": ["Ti 0.000 0.000 2.000", "Ti 2.928 1.690 4.313", "Ti 0.000 0.000 6.680", "Ti 2.928 1.690 8.986", "Ti 0.000 0.000 11.300", "Ti 2.928 1.691 13.610", "Ti 0.000 0.000 15.940", "Ti 2.928 1.691 18.222", "Hf 4.392 2.536 20.753", "Hf 7.320 4.227 23.451", "Hf 8.784 5.072 26.046"]}, "with the buried layer": {"top_atoms_ang": ["Ti 2.928 1.690 13.623", "Ti 0.000 0.000 15.910", "Hf 2.928 1.691 18.472", "Ti 4.392 2.536 20.845"]}}, "notes_on_the_results": {"doubts": ["The clean slab is magnetic in r²SCAN+rVV10, PBEsol, rev-vdW-DF2 and RPBE, which may be an artefact, and the energies there include whatever of that magnetism the metal quenches."]}, "run_times": ["r²SCAN+rVV10 relaxation of a bulk metal in the DFT code, 2 runs (2 atoms): 12 to 16 s each on 8 vCPUs (AMD EPYC).", "r²SCAN+rVV10 relaxation of a clean slab (8 atoms): 199 s on 16 vCPUs (AMD EPYC).", "r²SCAN+rVV10 relaxation of whole layers, with the search for lower states, in the DFT code, 9 runs (9 to 11 atoms): 334 to 824 s each on 8 vCPUs (AMD EPYC).", "r²SCAN+rVV10 relaxation of whole layers from a shifted start, with no symmetry, in the DFT code, 4 runs (9 to 11 atoms): 121 to 258 s each on 8 vCPUs (AMD EPYC).", "PBEsol relaxation of a bulk metal in the DFT code, 2 runs (2 atoms): 9 to 10 s each on 8 vCPUs (AMD EPYC).", "PBEsol relaxation of a clean slab (8 atoms): 15 s on 16 vCPUs (AMD EPYC).", "PBEsol relaxation of whole layers, with the search for lower states, in the DFT code, 4 runs (9 to 11 atoms): 252 to 737 s each on 8 vCPUs (AMD EPYC).", "PBEsol relaxation of whole layers from a shifted start, with no symmetry, in the DFT code, 4 runs (9 to 11 atoms): 200 to 452 s each on 8 vCPUs (AMD EPYC).", "rev-vdW-DF2 relaxation of a bulk metal in the DFT code, 2 runs (2 atoms): 9 to 12 s each on 8 vCPUs (AMD EPYC).", "rev-vdW-DF2 relaxation of a clean slab (8 atoms): 16 s on 16 vCPUs (AMD EPYC).", "rev-vdW-DF2 relaxation of whole layers, with the search for lower states, in the DFT code, 4 runs (9 to 11 atoms): 260 to 448 s each on 8 vCPUs (AMD EPYC).", "rev-vdW-DF2 relaxation of whole layers from a shifted start, with no symmetry, in the DFT code, 4 runs (9 to 11 atoms): 133 to 475 s each on 8 vCPUs (AMD EPYC).", "RPBE relaxation of a bulk metal in the DFT code, 2 runs (2 atoms): 9 to 22 s each on 8 vCPUs (AMD EPYC).", "RPBE relaxation of a clean slab (8 atoms): 10 s on 16 vCPUs (AMD EPYC).", "RPBE relaxation of whole layers, with the search for lower states, in the DFT code, 4 runs (9 to 11 atoms): 236 to 450 s each on 8 vCPUs (AMD EPYC).", "RPBE relaxation of whole layers from a shifted start, with no symmetry, in the DFT code, 4 runs (9 to 11 atoms): 104 to 252 s each on 8 vCPUs (AMD EPYC).", "r²SCAN+rVV10 single point of a clean slab, with the search for lower states, in the DFT code (8 atoms): 87 s on 16 vCPUs (AMD EPYC).", "r²SCAN+rVV10 states of a free atom in the DFT code (1 atoms): 61 s on 8 vCPUs (AMD EPYC).", "PBEsol single point of a clean slab, with the search for lower states, in the DFT code (8 atoms): 73 s on 16 vCPUs (AMD EPYC).", "PBEsol states of a free atom in the DFT code (1 atoms): 22 s on 8 vCPUs (AMD EPYC).", "rev-vdW-DF2 single point of a clean slab, with the search for lower states, in the DFT code (8 atoms): 48 s on 16 vCPUs (AMD EPYC).", "rev-vdW-DF2 states of a free atom in the DFT code (1 atoms): 70 s on 8 vCPUs (Intel Xeon).", "RPBE single point of a clean slab, with the search for lower states, in the DFT code (8 atoms): 84 s on 16 vCPUs (AMD EPYC).", "RPBE states of a free atom in the DFT code (1 atoms): 27 s on 8 vCPUs (AMD EPYC)."]}